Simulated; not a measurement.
{"material": "amorphous Sb₂₃As₁₇Se₆₀", "family": "chalcogenide glasses", "design": {"Ge": 0, "As": 17, "Sb": 23, "Si": 0, "Ga": 0, "chalcogens": {"Se": 100}}, "nominal_atomic_percent": {"Sb": 23, "As": 17, "Se": 60.0}, "method": "One small cell of this glass. Two learned potentials were used, both NEPs fitted to r²SCAN-D3. The second is the first, fitted further with 1,739 structures of Sb with S, Se or Te. The second quenched this cell from the melt, at the density of its own larger glasses. The first's quench, which is also among the runs, only gave the glass's own record its density. r²SCAN-D3 in the DFT code relaxed the atoms without spin, with the volume held, and HSE06 was run on the result. A gap lies between a cell's highest filled and lowest empty levels at Γ. The gap without tail states leaves about four orbitals per hundred atoms out of each band. The formation energy is from the elements' crystals, with no correction. The quench is many orders of magnitude faster than any real melt's, and the glass has no hydrogen or pores, so a deposited film may be denser or lighter. This composition may crystallise or unmix when it is really melted. The potentials' structures are approximate, which can leave the gaps a little too narrow, and the second's haven't been compared with measurements. No glass with Sb and without Ge was compared with measurements.", "check_against_measurements": "None of these values has been checked against measurements.", "atoms_in_the_cell": {"As": 14, "Sb": 18, "Se": 48}, "shows_crystalline_order": false, "formation_energy_ev_per_atom": -0.114, "r2scan_gap_ev": null, "r2scan_gap_without_tail_states_ev": 1.582, "hse06_gap_ev": null, "hse06_gap_without_tail_states_ev": 2.0, "relaxation": {"converged": true, "largest_force_left_ev_per_angstrom": 0.037}, "structure_from_the_learned_potential": {"cubic_cell_side_angstrom": 13.371, "positions_angstrom": {"As": [[2.887, 9.798, 7.665], [7.909, 0.857, 9.648], [9.799, 2.391, 12.977], [0.242, 9.297, 9.743], [0.96, 1.912, 5.864], [11.754, 5.292, 0.236], [0.251, 10.287, 2.258], [0.423, 12.229, 6.991], [1.031, 10.225, 13.192], [7.115, 1.75, 3.161], [11.617, 8.096, 8.645], [0.151, 5.785, 3.354], [4.868, 7.112, 8.807], [11.102, 13.119, 1.974]], "Sb": [[5.534, 2.28, 6.555], [9.27, 8.547, 12.812], [1.127, 5.296, 12.664], [1.555, 3.623, 9.0], [7.138, 10.578, 2.358], [4.76, 12.19, 11.208], [8.8, 4.928, 2.448], [5.667, 8.404, 5.388], [3.414, 12.606, 3.862], [6.119, 4.492, 11.02], [9.359, 11.082, 9.934], [3.717, 2.807, 13.289], [3.433, 7.299, 2.24], [11.324, 5.361, 6.177], [5.568, 8.876, 12.517], [11.307, 4.161, 10.097], [10.618, 0.996, 5.641], [10.306, 9.145, 4.934]], "Se": [[11.846, 12.055, 5.618], [7.783, 10.088, 4.956], [2.271, 8.122, 0.012], [7.808, 8.132, 1.558], [6.806, 7.179, 7.397], [9.994, 9.643, 7.742], [3.012, 7.393, 7.287], [12.597, 2.462, 8.577], [12.465, 2.256, 4.301], [12.723, 7.54, 6.599], [1.074, 12.516, 2.573], [3.948, 9.781, 10.676], [1.351, 10.299, 5.843], [3.269, 12.745, 13.325], [10.236, 0.121, 9.462], [4.617, 9.754, 2.686], [4.936, 10.522, 6.694], [7.478, 8.029, 10.963], [13.337, 5.823, 10.017], [9.838, 5.991, 12.353], [4.701, 4.681, 8.827], [12.049, 7.051, 1.842], [6.294, 5.55, 3.01], [9.534, 0.03, 0.144], [12.526, 9.303, 11.927], [6.752, 11.218, 12.639], [4.54, 0.41, 8.093], [13.137, 11.605, 9.32], [1.519, 4.207, 6.409], [4.767, 0.005, 1.691], [11.394, 3.127, 1.31], [1.54, 7.649, 3.973], [8.558, 3.245, 4.454], [5.221, 3.441, 3.105], [6.331, 0.324, 5.009], [7.887, 2.348, 7.765], [11.239, 10.681, 1.784], [5.337, 2.05, 11.365], [1.749, 4.667, 1.916], [9.376, 6.687, 5.008], [2.805, 1.756, 4.343], [2.317, 0.994, 8.42], [9.378, 13.151, 3.657], [9.921, 5.555, 8.39], [4.218, 5.343, 12.648], [7.225, 12.043, 8.782], [7.775, 3.247, 0.605], [1.381, 2.744, 12.055]]}}, "structure_relaxed_by_dft": {"cubic_cell_side_angstrom": 13.371, "positions_angstrom": {"As": [[2.938, 9.975, 7.654], [7.509, 0.547, 9.164], [9.657, 2.598, 13.011], [13.245, 9.128, 9.817], [0.75, 1.702, 5.702], [11.717, 5.678, 0.122], [13.354, 10.245, 2.31], [0.141, 12.328, 7.312], [0.846, 10.11, 13.303], [6.821, 2.098, 3.405], [11.433, 7.651, 8.746], [0.678, 6.58, 3.68], [4.861, 7.33, 8.564], [10.988, 13.181, 2.196]], "Sb": [[5.038, 2.494, 6.856], [9.206, 8.414, 12.157], [0.909, 5.528, 12.497], [1.787, 2.903, 9.653], [7.514, 10.28, 2.122], [5.081, 12.528, 11.179], [8.914, 4.954, 2.69], [5.591, 8.274, 5.124], [3.019, 12.682, 3.709], [6.233, 4.807, 10.989], [9.656, 11.287, 9.538], [4.005, 3.009, 0.022], [3.807, 7.609, 1.931], [12.037, 4.912, 5.827], [5.637, 9.089, 12.314], [11.55, 3.61, 9.987], [10.239, 0.831, 5.851], [10.826, 8.496, 5.045]], "Se": [[11.738, 12.046, 5.771], [7.839, 9.505, 4.638], [2.448, 8.314, 13.194], [8.107, 7.924, 1.117], [6.502, 6.674, 6.943], [9.765, 9.085, 7.907], [2.786, 7.59, 7.326], [13.001, 1.51, 9.498], [12.077, 2.224, 4.44], [12.795, 7.481, 6.71], [0.973, 12.502, 2.125], [3.954, 10.257, 10.72], [1.147, 10.55, 6.075], [3.55, 13.299, 13.257], [9.727, 0.692, 10.032], [4.892, 10.046, 2.113], [5.03, 10.398, 6.569], [7.228, 7.929, 10.528], [0.226, 5.242, 9.768], [10.049, 5.874, 11.749], [4.314, 5.09, 9.225], [12.018, 7.527, 2.796], [6.449, 5.828, 3.067], [9.871, 0.227, 0.092], [12.552, 8.712, 12.1], [7.179, 11.197, 12.497], [4.016, 0.156, 7.717], [12.465, 11.383, 9.557], [1.218, 3.815, 6.714], [4.83, 0.084, 1.869], [11.461, 3.401, 1.023], [2.17, 8.564, 3.664], [8.508, 3.287, 4.655], [5.127, 3.906, 3.566], [5.983, 0.663, 5.232], [7.351, 2.69, 8.078], [11.046, 10.854, 1.563], [5.289, 2.373, 11.252], [1.434, 5.115, 1.995], [9.572, 6.287, 5.307], [2.407, 1.85, 3.973], [2.739, 0.1, 9.707], [9.137, 13.053, 3.765], [10.446, 4.178, 7.732], [4.643, 5.559, 12.886], [8.158, 12.153, 7.57], [7.721, 3.429, 0.788], [1.435, 2.904, 12.441]]}}, "notes_on_the_results": {"why_null": "Values of r2scan_gap_ev and hse06_gap_ev that aren't known to be sound are left out."}, "run_times": ["the first learned potential's quench at 0.5 K/ps in LAMMPS, 4 melts to a run, 4 runs (400 atoms): 6,235 to 6,704 s each on 4 vCPUs (AMD EPYC).", "the second learned potential's quench at 0.5 K/ps in LAMMPS, 16 melts to a run: 4,517 s on 16 vCPUs (Intel Xeon).", "the second learned potential's quench of small cells in LAMMPS, 6 cells to a run: 166 s on 8 vCPUs (AMD EPYC).", "r²SCAN-D3 relaxation of the atoms in the DFT code, 6 cells to a run: 1,053 s on 16 vCPUs (Intel Xeon).", "HSE06 single point, 6 cells to a run: 517 s on 16 vCPUs (Intel Xeon).", "r²SCAN-D3 single point, 6 cells to a run: 95 s on 16 vCPUs (Intel Xeon)."]}